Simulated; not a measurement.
{"formula": "Ni2SnBi", "space_group": "Pmmn", "property": "orbital make-up of the electronic states", "method": {"name": "r²SCAN, with Löwdin's projections of the states", "program": "our DFT code", "known_error": "In our tests on 61 crystals, our DFT code and VASP agreed within 0.05 eV on a centre and 1 point on a share nine times in ten, but another choice of orbitals often changes a share by 10 to 60% of itself, and typically moves a centre by 0.1 eV, or by 0.3 for an early metal's d and 0.7 for a metal's p."}, "notes": ["Our DFT code projects the states on free atoms' orbitals, made orthogonal by Löwdin's method, and our own script averages over energy, so counts and shares are approximate.", "A shell's centre is the mean energy of the middle 80% of its filled states, over all its element's atoms, and its marks are the means around their 10% and 90% points. Its count includes its share of the bonds, so a formally empty shell has one too.", "Energies are from the Fermi level, and states are counted down to −12 eV, or −17 for Sn 5s, Sn 5p, Bi 6s and Bi 6p. A shell may have gaps between its marks, so its centre is a mean and needn't be a level. Weight in a distant band can pull a mark far out, and the centre too.", "Densities of states are of both spins, and are converged to about 5%, except beside narrow peaks and in dips. Those at the Fermi level are averaged over about 0.1 eV, so beside a steep edge they take in its tail.", "The rest of the states lies in shells that aren't named, such as most elements' outer s, or in no orbital, as between the atoms. Most metals' empty p shells aren't projected on, so their neighbours' counts and shares take in part of that weight.", "These states are calculated without spin–orbit coupling, which would split Bi 6p and Sn 5p."], "structure": {"origin_choice": 2, "cell": {"a": 4.028, "b": 5.115, "c": 7}, "sites": [["Ni", "4e", 0.25, 0.5054, 0.2416], ["Sn", "2a", 0.25, 0.25, 0.9217], ["Bi", "2b", 0.25, 0.75, 0.5891]], "relaxed_in": "r²SCAN", "starting_structure": "a guess, made by putting other elements into another crystal's structure, and relaxing or resizing it with learned potentials"}, "values": {"filled_shells": {"Ni 3d": {"electrons_per_atom": 8.9, "centre_eV": -1.97, "lower_mark_eV": -3.3, "upper_mark_eV": -1.0}, "Sn 5s": {"electrons_per_atom": 1.5, "centre_eV": -7.62, "lower_mark_eV": -9.6, "upper_mark_eV": -3.4}, "Sn 5p": {"electrons_per_atom": 2.7, "centre_eV": -3.4, "lower_mark_eV": -7.2, "upper_mark_eV": -1.0}, "Bi 6s": {"electrons_per_atom": 1.8, "centre_eV": -11.32, "lower_mark_eV": -12.9, "upper_mark_eV": -5.7}, "Bi 6p": {"electrons_per_atom": 3.3, "centre_eV": -3.61, "lower_mark_eV": -6.7, "upper_mark_eV": -1.0}}, "states_at_the_fermi_level_per_eV_per_atom": 0.56, "mean_states_per_eV_per_atom_in_ranges_from_the_fermi_level": {"−1.5 to 0 eV": 1.0, "−0.3 to 0 eV": 0.54, "0 to 0.3 eV": 0.5, "0 to 1.5 eV": 0.42}, "shares_at_the_fermi_level_percent": {"Ni 3d": 56, "Bi 6p": 18, "Sn 5p": 14, "Sn 5s": 3, "Bi 6s": 3, "the rest": 5}, "states_at_the_fermi_level_per_eV_per_atom_of_its_element": {"Ni 3d": 0.63, "Sn 5s": 0.071, "Sn 5p": 0.32, "Bi 6s": 0.061, "Bi 6p": 0.41}}, "ground_state": {"method": "r²SCAN", "program": "our DFT code", "energy_above_hull_meV_per_atom": 42, "magnetic_order": "none"}, "notes_on_the_results": {"notes": ["Within 1.5 eV of the Fermi level the density of states, per eV and atom and averaged over about 0.1 eV, is highest (2.34) at −1.20 eV. It stays above half of that from −2.68 to −1.02 eV, which reaches beyond those 1.5 eV. Within 1.5 eV of the Fermi level it is lowest (0.32) at the upper end of that range."]}, "run_times": {"this_property": ["Our DFT code, r²SCAN single point with density of states (8 atoms, 315 k-points, 2,080-point k-mesh for the density of states): 25 s on 16 vCPUs (AMD EPYC)."]}}